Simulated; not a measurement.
{"formula": "Li6PaO6", "space_group": "R-3m", "property": "plasma frequency and Fermi velocity", "method": {"name": "r²SCAN", "program": "The DFT code and BoltzTraP2 26.3.1", "known_error": "In our tests on 28 metals, its plasma frequencies missed the measured ones by 13% in the median and were mostly too high, most of all in the magnets Fe and FeSn, at 1.7 and 2.6 times the measured."}, "notes": ["BoltzTraP2 interpolated the bands from 170 irreducible k-points. The sums over the Fermi surface are at 300 K, without spin–orbit coupling. The plasma frequency is Drude's, unscreened. All electrons are taken to have one mean free path λ, which isn't calculated. Correlations that make electrons heavier are left out.", "In reality an actinide's 5f bands are much changed by spin–orbit coupling and by correlation, which are left out, so these figures are only a rough guide wherever those bands reach the Fermi level.", "These are the figures of the magnetic order that is given, and can change much with that order.", "The remaining notes are on the crystal's structure and ground state.", "Few compounds of Pa have been made, so a missing competing phase is likelier than usual.", "Without a U, r²SCAN can turn an insulating oxide or halide with moments into a metal.", "r²SCAN can give a metal moments that are too large, or that the real one lacks, and can choose the wrong order."], "structure": {"cell": {"a": 8.459, "c": 7.367}, "sites": [["Li", "18f", 0.3561, 0, 0], ["Pa", "3a", 0, 0, 0], ["O", "18h", 0.1279, 0.8721, 0.1436]], "relaxed_in": "r²SCAN", "starting_structure": "a guess, made by putting other elements into another crystal's structure, and relaxing or resizing it with learned potentials"}, "values": {"plasma_frequency_eV": 1.37, "rms_fermi_velocity_1e5_m_per_s": 2.14, "resistivity_times_mean_free_path_1e-16_ohm_m2": 58.7, "lowest_plasma_frequency_eV": 1.26, "highest_plasma_frequency_eV": 1.56, "resistivity_times_mean_free_path_along_best_axis_1e-16_ohm_m2": 46.4, "resistivity_times_mean_free_path_along_worst_axis_1e-16_ohm_m2": 67.6, "spin_polarisation_of_current_percent": -99}, "ground_state": {"method": "r²SCAN", "program": "dft", "energy_above_hull_meV_per_atom": 17, "magnetic_order": "ferromagnetic"}, "notes_on_the_results": {"notes": ["The plasma frequency is 1.26 eV in the ab plane and 1.56 along c, with a root mean square of 1.37.", "The resistivity times λ is 67.6 × 10⁻¹⁶ Ω m² in the ab plane and 46.4 along c, with a harmonic mean of 58.7.", "The mean plasma frequency is 0.08 eV for the majority spin and 1.36 eV for the minority spin, which add in squares. In these sums the two spins have 0.01 and 0.18 states per eV and atom, with root-mean-square velocities of 0.67 and 2.17 × 10⁵ m/s. With one relaxation time, the current's spin polarisation is 99%, in favour of the minority spin.", "The remaining notes are on the crystal's structure and ground state.", "The ground state's Fermi level lies about 0.4 eV below a gap of about 3.5 eV, with 1 hole between them for every 13 atoms.", "Spin–orbit coupling takes the ground state's density of states at the Fermi level from 0.20 to 0.29 per eV per atom."]}, "run_times": {"this_property": ["r²SCAN single point with band energies, 3 runs (13 atoms, 9×9×9 k-mesh, spin-polarised): from 18 s (bands at 170 k-points) to 35 s (bands at 320 k-points) on 16 vCPUs (Intel Xeon), summing to 82 s.", "BoltzTraP2, band interpolation and Boltzmann transport, 2 runs (13 atoms, 6 bands): 3 s (72 irreducible k-points) and 3 s (170 irreducible k-points) on 4 vCPUs (AMD EPYC).", "Together these used 22 vCPU-minutes."]}}